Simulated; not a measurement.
{"material": "Cmcm InBr(010) on Fm-3m BaS(100)", "family": "junctions of semiconductors and insulators", "design": {"substrate": "BaS", "film": "InBr", "fit": 1}, "method": "One abrupt interface between two stoichiometric slabs in vacuum, at 0 K, with the film strained to the substrate. Indices are on the axes of each space group's standard setting. Each crystal was relaxed beforehand in r²SCAN+rVV10 in VASP. The learned potential PET-MAD ranked its faces and endings, and with D3 chose the arrangement, and but for magnetic metals and some other magnets set the film's thinning and inner displacements and each slab's far face, which DFT holds as they are. r²SCAN+rVV10 in our DFT code (PAW, 480 eV, dipole correction) relaxed up to 6 Å on each side of the interface, and the same atoms of each slab alone, for up to three pairs of endings. The values are those of the pair with the highest work of separation less the cost of its two cuts, which is the potential's less what the bare slabs gain in DFT. Band edges are those of the unstrained bulk crystals in HSE06, plus any spin–orbit shift from r²SCAN in VASP, lined up by the atoms' potentials in each slab's middle, and followed to the interface along any field there.", "check_against_measurements": {"summary": "The valence offsets were compared with published measurements on 103 pairs, whatever face was measured, and the conduction offsets on 40, many of them derived from measured gaps. They were 0.91 and 0.93 eV off (root mean square). Half of the valence offsets were within 0.38 eV, but 19 missed by over 1 eV, and the worst by 3.9 eV. Sorted afterwards, those with a face that is said to be made neutral by a partly filled plane, or with a warning of a field, did no better than predicting no change, and those with a gap of over 6 eV were about 1.2 eV off. The work and the dipole are unchecked. About a fifth of the library was added after this comparison: most of its magnets, ordered alloys and semimetals, every crystal of over 24 atoms, and those with Pr, Nd or a noble gas.", "properties": {"valence offset": {"bar": "missed, with a mean error in a change of 0.92 eV, against a bar of 0.35 and 1.76 for predicting no change", "least_change_taken_as_resolved": "0.95 eV"}, "conduction offset": {"bar": "missed, with a mean error in a change of 0.70 eV, against a bar of 0.35 and 1.42 for predicting no change", "least_change_taken_as_resolved": "0.95 eV"}}}, "known_limit": "Our DFT code often warns that a k-mesh, which is shifted off Γ, lacks the crystal's symmetry. For 107 bulk crystals with that warning, the HSE06 gaps were within 0.1 eV of VASP's. Its effect on the slabs is untested.", "warnings": ["Nothing tests how far the two crystals would react in time, or whether this interface could be grown. Other faces, endings or oxygen contents can give very different values."], "substrate": {"formula": "BaS", "space_group": "Fm-3m", "lattice_lengths_A": [6.388, 6.388, 6.388], "face": "(100)", "cells_in_the_ending": 1, "outer_planes_before_relaxing": "BaS, BaS at 3.2 Å", "on_the_relaxed_bare_face": "each element's outermost atom lies at a depth of 0.0 Å for Ba and 0.0 Å for S", "hse06_gap_eV": 3.07, "r2scan_rvv10_gap_without_spin_orbit_coupling_eV": 2.5, "spin_orbit_coupling_included": true, "bare_ionisation_energy_eV": 4.92, "bare_electron_affinity_eV": 1.86}, "film": {"formula": "InBr", "space_group": "Cmcm", "lattice_lengths_A": [4.499, 12.216, 4.54], "face": "(010)", "cells_in_the_ending": 1, "outer_planes_before_relaxing": "In, Br at 0.6 Å, Br at 3.0 Å", "on_the_relaxed_bare_face": "each element's outermost atom lies at a depth of 0.0 Å for In and 0.6 Å for Br", "note": "The lattice lengths are the unstrained crystal's, and the bare levels the strained film's.", "hse06_gap_eV": 1.31, "r2scan_rvv10_gap_without_spin_orbit_coupling_eV": 1.1, "spin_orbit_coupling_included": true, "bare_ionisation_energy_eV": 4.49, "bare_electron_affinity_eV": 3.18}, "fit": "1 cell of InBr(010) on 1 of BaS(100), with [001] along [011], in 20.4 Å² and 28 atoms; the film is strained by +0.4% and −0.5% in the plane and +0.1% along its normal", "values": {"valence_offset_eV": 1.37, "conduction_offset_eV": -0.39, "work_of_separation_J_per_m2": 0.45, "shortest_distance_across_A": 3.03, "interface_dipole_eV": 0.94, "alignment": "straddling (type I), with the lower conduction edge in InBr and the higher valence edge in InBr"}, "standard_errors": {}, "definitions": {"valence_offset_eV": "The film's valence edge less the substrate's.", "conduction_offset_eV": "The film's conduction edge less the substrate's.", "work_of_separation_J_per_m2": "The energy to part the interface into two relaxed slabs, with the film still strained.", "shortest_distance_across_A": "The shortest distance between an atom of the substrate and one of the film.", "interface_dipole_eV": "How far joining raises the film's levels against the substrate's, from where a common vacuum level puts them."}, "search": ["the learned potential PET-MAD, with D3's dispersion, relaxed 32 placings, and has a work of separation of 0.45 J/m² for this one", "BaS ends, before relaxing and in one cell of its face, in BaS, BaS at 3.2 Å", "InBr ends, before relaxing and in one cell of its face, in In, Br at 0.6 Å, Br at 3.0 Å"], "other_endings": [], "bonding": "shortest distance across 3.03 Å (In–S, the film's atom first); contacts within 1.17 times their covalent radii and 0.7 Å of both atoms' shortest: Br–Ba 4.9 per nm² at 3.47 Å", "structure": {"cell_A": [[4.517, 0.0, 0.0], [0.0, 4.517, 0.0], [0.0, 0.0, 56.0]], "symbols": "Ba S Ba S Ba S Ba S Ba S Ba S In Br Br In In Br Br In In Br Br In In Br Br In", "substrate_atoms": 12, "positions_from_the_learned_potential_A": [[2.26, 2.26, 7.58], [0.0, 0.0, 7.59], [0.0, 0.0, 10.72], [2.26, 2.26, 10.71], [2.26, 2.26, 13.93], [0.0, 0.0, 13.93], [0.0, 0.0, 17.12], [2.26, 2.26, 17.12], [2.25, 2.25, 20.32], [4.51, 4.52, 20.35], [0.02, 4.51, 23.54], [2.22, 2.26, 23.44], [0.93, 2.27, 48.42], [3.18, 0.02, 47.83], [0.93, 2.28, 45.43], [3.18, 0.02, 44.85], [0.92, 0.03, 42.27], [3.18, 2.29, 41.68], [0.92, 0.03, 39.28], [3.18, 2.29, 38.69], [0.92, 2.29, 36.16], [3.18, 0.03, 35.56], [0.92, 2.29, 33.17], [3.18, 0.03, 32.57], [0.91, 4.5, 30.01], [3.19, 2.27, 29.52], [1.09, 0.01, 26.85], [3.08, 2.26, 26.35]], "relaxed_positions_A": [[2.26, 2.26, 7.58], [0.0, 0.0, 7.59], [0.0, 0.0, 10.72], [2.26, 2.26, 10.71], [2.26, 2.26, 13.93], [0.0, 0.0, 13.93], [0.0, 0.0, 17.12], [2.26, 2.26, 17.12], [2.25, 2.25, 20.32], [4.51, 4.52, 20.35], [0.02, 4.51, 23.54], [2.22, 2.26, 23.44], [0.93, 2.27, 48.42], [3.18, 0.02, 47.83], [0.93, 2.28, 45.43], [3.18, 0.02, 44.85], [0.92, 0.03, 42.27], [3.18, 2.29, 41.68], [0.92, 0.03, 39.28], [3.18, 2.29, 38.69], [0.92, 2.29, 36.16], [3.18, 0.03, 35.56], [0.92, 2.29, 33.17], [3.18, 0.03, 32.57], [0.91, 4.5, 30.01], [3.19, 2.27, 29.52], [1.09, 0.01, 26.85], [3.08, 2.26, 26.35]], "largest_force_eV_per_A": 0.068}, "run_times": ["structure search with the learned potential PET-MAD and D3 (28 atoms): 104 s on 16 vCPUs (AMD EPYC).", "r²SCAN+rVV10 potentials and edges of a bulk crystal in our DFT code, 2 runs (2 to 4 atoms): 5 to 7 s each on 16 vCPUs (AMD EPYC).", "HSE06 band edges of a bulk crystal in our DFT code, 2 runs (2 to 4 atoms): 8 s each on 16 vCPUs (AMD EPYC).", "r²SCAN+rVV10 relaxation of a slab in our DFT code, 3 runs (12 to 28 atoms): 17 to 41 s each on 16 vCPUs (AMD EPYC, Intel Xeon).", "r²SCAN+rVV10 single point of a slab in our DFT code, 3 runs (12 to 28 atoms): 12 to 73 s each on 16 vCPUs (AMD EPYC, Intel Xeon)."]}